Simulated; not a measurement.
{"formula": "BaPbO2", "space_group": "P2_1/c", "property": "band gap", "method": {"name": "HSE06, without phonons or spin–orbit coupling, but for the values that name the coupling", "program": "dft", "known_error": "In our tests on 150 semiconductors to which it gave 1 to 4 eV, HSE06 missed the measured gap by 0.3 eV on average, and was up to about 1 eV too narrow in ionic ones."}, "notes": ["HSE06's band edges were sought on its k-mesh, at points where the ground state's bands lie at or near their edges, and where its own levels pointed to a narrower gap. So a place that symmetry doesn't fix is usually taken from those bands, and is only rough.", "The change that spin–orbit coupling makes to the gap is from HSE06 made self-consistent with it.", "In our tests on 16 gaps under 4 eV, HSE06 with the coupling was 0.2 eV narrower than measured on average, and it can be 1 eV narrower in an ionic crystal.", "Coordinates of k are in the reciprocal axes of the conventional cell."], "caution": "The crystal's structure or ground state is in some doubt; see the notes after the results.", "values": {"band_gap_eV": 2.88, "gap_type": "indirect", "valence_top_at": "near k = (0.5, 0, −0.33)", "conduction_bottom_at": "near k = (0.02, 0, −0.35)", "least_direct_gap_eV": 3.05, "least_direct_gap_at": "near k = (0.5, 0, −0.33)", "band_gap_with_spin_orbit_eV": 2.81, "least_direct_gap_with_spin_orbit_eV": 2.9}, "structure": {"cell": {"a": 5.33, "b": 11.065, "c": 5.489, "beta": 91.97}, "sites": [["Ba", "4e", 0.0127, 0.1273, 0.2529], ["Pb", "4e", 0.4963, 0.6278, 0.7422], ["O", "4e", 0.0872, 0.1249, 0.7442], ["O", "4e", 0.4759, 0.6769, 0.1369]], "relaxed_in": "r²SCAN", "starting_structure": "a guess, made by putting other elements into another crystal's structure, and relaxing or resizing it with learned potentials"}, "ground_state": {"method": "r²SCAN", "program": "dft", "energy_above_hull_meV_per_atom": 33, "band_gap_eV": 2.43, "band_gap_with_spin_orbit_eV": 2.35, "magnetic_order": "none"}, "notes_on_the_results": {"notes": ["The remaining notes are on the crystal's structure and ground state.", "The crystal lies 33 meV per atom above another structure of this formula, one from our own calculations in space group P2_1/c too but with its atoms arranged differently."]}, "run_times": {"this_property": ["HSE06 single point with band energies, 2 runs (16 atoms): 19 s (12 k-points, bands at 2 k-points) and 46 s (30 k-points, bands at 8 k-points) on 16 vCPUs (Intel Xeon).", "HSE06+SOC single point with band energies (16 atoms, 12 k-points, bands at 2 k-points): 2.4 min on 16 vCPUs (Intel Xeon).", "Together these used 56 vCPU-minutes."]}}